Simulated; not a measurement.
{"formula": "RbK5As2", "space_group": "P3m1", "property": "effective masses", "method": {"name": "r²SCAN+rVV10 without spin–orbit coupling or phonons, as the bare bands' conductivity masses, averaged over each edge's carriers at 300 K", "program": "The DFT code and BoltzTraP2 26.3.1", "known_error": "We have no test on bands as narrow as its holes', whose masses depend strongly on the functional, and whose real carriers often hop as small polarons, while in our tests the electrons' masses of 12 semiconductors were 8% off HSE06's."}, "notes": ["A carrier's mass is the harmonic mean over directions.", "The distance to the next band is the least at one k-point, among the states within 0.1 eV of the edge."], "caution": "Some of these results are doubtful; see the notes after them.", "structure": {"cell": {"a": 5.772, "c": 10.313}, "sites": [["Rb", "1a", 0, 0, 0], ["K", "1a", 0, 0, 0.3353], ["K", "1b", "1/3", "2/3", 0.4963], ["K", "1b", "1/3", "2/3", 0.8331], ["K", "1c", "2/3", "1/3", 0.1723], ["K", "1c", "2/3", "1/3", 0.6585], ["As", "1a", 0, 0, 0.6612], ["As", "1b", "1/3", "2/3", 0.1691]], "relaxed_in": "r²SCAN+rVV10", "starting_structure": "a guess, made by putting other elements into another crystal's structure, and relaxing or resizing it with learned potentials"}, "values": {"electron_mass_mₑ": 0.17, "electron_masses_by_direction_mₑ": {"in the ab plane": 0.19, "along c": 0.14}, "electron_density_of_states_mass_mₑ": 0.16, "effective_density_of_conduction_states_at_300_K_per_cm3": 1.6e+18, "conduction_bottom_at": "Γ", "distance_to_the_next_conduction_band_eV": 2.34, "hole_mass_mₑ": 4.2, "hole_masses_by_direction_mₑ": {"in the ab plane": 4.3, "along c": 4.1}, "hole_density_of_states_mass_mₑ": 11, "effective_density_of_valence_states_at_300_K_per_cm3": 9.5e+20, "valence_top_at": "M", "distance_to_the_next_valence_band_eV": 0.02}, "ground_state": {"method": "r²SCAN+rVV10", "program": "dft", "energy_above_hull_meV_per_atom": 2, "magnetic_order": "none"}, "notes_on_the_results": {"notes": ["HSE06 puts the valence top at H, so the holes' masses may differ from these.", "With spin–orbit coupling the valence top is at H, so the holes' masses may differ from these.", "The remaining notes are on the crystal's structure and ground state.", "In r²SCAN+rVV10, a gap as narrow as this crystal's is often half the real one, or less."]}, "run_times": {"this_property": ["r²SCAN+rVV10 single point with band energies, 2 runs (8 atoms, 108 k-points): 28 s (bands at 38 k-points) and 32 s (bands at 28 k-points) on 4 vCPUs (Intel Xeon).", "r²SCAN+rVV10 single point with band energies, 4 runs (8 atoms, 108 k-points): from 13 s to 23 s (both of those: bands at 320 k-points) on 16 vCPUs, summing to 70 s.", "BoltzTraP2, band interpolation and Boltzmann transport (8 atoms, 6 bands, 412 irreducible k-points): 22 s on 4 vCPUs (AMD EPYC).", "Together these used 24 vCPU-minutes."]}}